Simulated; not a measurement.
{"formula": "Nb3As2", "space_group": "P4/m", "property": "Bader charges", "method": {"name": "r²SCAN, with Bader's analysis of the density", "program": "our DFT code", "known_error": "In our tests on over 100 crystals, our DFT code's and VASP's mean charges of an element differed by 0.01 e in the median, and by about 0.3 e at most, in perchlorates, where our DFT code's match a calculation with all the electrons."}, "notes": ["Sites are numbered by element in the order of the structure's list, and are given only where an element's atoms differ by 0.05 e or more.", "A Bader charge is not an oxidation state: in a salt it's usually smaller, and in an alloy it also counts how the atoms share the space.", "Our own script averages the atoms' charges, and gives any maximum of the density on a bond between two like atoms of a non-metal or metalloid to those atoms.", "Electrons between the atoms, as in an electride, count as an atom's unless the density has a maximum there."], "structure": {"cell": {"a": 9.953, "c": 3.483}, "sites": [["Nb", "1a", 0, 0, 0], ["Nb", "1d", 0.5, 0.5, 0.5], ["Nb", "2e", 0, 0.5, 0], ["Nb", "4j", 0.3237, 0.3531, 0], ["Nb", "4k", 0.1042, 0.7806, 0.5], ["As", "4j", 0.0872, 0.2544, 0], ["As", "4k", 0.2118, 0.5266, 0.5]], "relaxed_in": "r²SCAN", "starting_structure": "a guess, made by putting other elements into another crystal's structure, and relaxing or resizing it with learned potentials"}, "values": {"mean_charges_e": {"Nb": 0.89, "As": -1.34}, "charges_of_unlike_sites_e": {"Nb1": 0.63, "Nb2": 0.52, "Nb3": 1.14, "Nb4": 0.86, "Nb5": 0.96}, "mean_basin_volumes_Å3": {"Nb": 15.3, "As": 20.2}}, "ground_state": {"method": "r²SCAN", "program": "our DFT code", "energy_above_hull_meV_per_atom": 27, "magnetic_order": "none"}, "run_times": {"this_property": ["Our DFT code, r²SCAN single point with Bader charges (20 atoms, 252 k-points): 38 s on 16 vCPUs (Intel Xeon)."]}}